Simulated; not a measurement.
{"formula": "Mn3Ga2Cr12Se24", "space_group": "I-4m2", "property": "magnetic ground state among collinear orders", "method": {"name": "r²SCAN", "program": "dft", "known_error": "On insulators without a U in our tests, it told rightly whether a magnet has a net moment or is an antiferromagnet in 124 of 135, missed measured ordered moments by 0.4 μB on average, and gave an order to 9 of 22 that really have none. Its competing phases and elements may have used any of our builds. Put on one zero, their energies agreed within 0.13 meV per atom in nine of ten, but about one magnetic run in fifty ended in another state."}, "notes": ["The moments are spins alone, and a site's is that within a sphere whose radius is about 0.4 of its atom's shortest bond.", "A label such as Mn1 counts that element's sites, in the structure's order."], "caution": "Some of these results are doubtful; see the notes after them.", "structure": {"cell": {"a": 7.489, "c": 31.746}, "sites": [["Mn", "2a", 0, 0, 0], ["Mn", "4f", 0, 0.5, 0.0835], ["Ga", "4e", 0, 0, 0.3305], ["Cr", "8i", 0.2362, 0, 0.7923], ["Cr", "8i", 0.2476, 0, 0.128], ["Cr", "8i", 0.2489, 0, 0.4576], ["Se", "8i", 0.2279, 0, 0.8713], ["Se", "8i", 0.2302, 0, 0.5377], ["Se", "8i", 0.2325, 0, 0.2062], ["Se", "8i", 0.2655, 0, 0.3764], ["Se", "8i", 0.2698, 0, 0.7116], ["Se", "8i", 0.2716, 0, 0.0466]], "relaxed_in": "r²SCAN", "starting_structure": "a guess, made by putting other elements into another crystal's structure, and relaxing or resizing it with learned potentials"}, "values": {"magnetic_order": "ferromagnetic", "kind_of_order_is_decided_in_this_method": false, "net_moment_μB_per_formula_unit": 51.0, "magnetisation_T": 0.67, "site_moments_μB": {"Mn1": 4.26, "Mn2": 4.19, "Ga": 0.03, "Cr1": 2.94, "Cr2": 2.96, "Cr3": 3.03, "Se1": -0.1, "Se2": -0.09, "Se3": -0.14, "Se4": -0.07, "Se5": -0.06, "Se6": -0.07}, "list_of_orders": [{"order": "parallel spins", "energy_meV_per_magnetic_atom": 0}, {"order": "spins opposed in none of the Cr1–Cr1 pairs at 3.54 Å, none of the Cr2–Cr3 pairs at 3.81 Å, all of the Cr1–Cr1 pairs at 3.87 Å and none of the Cr3–Mn1 pairs at 4.40 Å", "energy_meV_per_magnetic_atom": 0.7}, {"order": "spins opposed in none of the Cr1–Cr1 pairs at 3.54 Å, none of the Cr2–Cr3 pairs at 3.81 Å, none of the Cr1–Cr1 pairs at 3.87 Å and all of the Cr3–Mn1 pairs at 4.40 Å", "energy_meV_per_magnetic_atom": 1.7}, {"order": "spins opposed in all of the Cr1–Cr1 pairs at 3.54 Å, none of the Cr2–Cr3 pairs at 3.81 Å, half of the Cr1–Cr1 pairs at 3.87 Å and all of the Cr3–Mn1 pairs at 4.40 Å", "energy_meV_per_magnetic_atom": 22}, {"order": "Cr opposed to Mn (spins opposed in none of the Cr1–Cr1 pairs at 3.54 Å, none of the Cr2–Cr3 pairs at 3.81 Å, none of the Cr1–Cr1 pairs at 3.87 Å and all of the Cr3–Mn1 pairs at 4.40 Å)", "energy_meV_per_magnetic_atom": 23}]}, "ground_state": {"method": "r²SCAN", "program": "dft", "energy_above_hull_meV_per_atom": 1}, "notes_on_the_results": {"notes": ["By their coarse meshes of k-points, the list's energies can be several meV off.", "The magnetic order is undecided, since the lowest states are too close to rank with confidence. One of them has opposed spins and no net moment, and the values are for another.", "This is the lowest state found from 77 collinear starts. The list's distances and energies, per Mn or Cr atom, are from rougher runs with fewer k-points, on the structure relaxed from parallel spins. With the full k-points, and relaxed only where that promised a gain, the best other state lies 0.7 meV per Mn or Cr atom higher. The gap depends on the order: in r²SCAN and on the same k-points, another state, with opposed spins and no net moment, has a gap that is 0.25 eV wider. In the rougher runs, an opposed order at +2.7 meV per Mn or Cr atom has a gap in r²SCAN that is 0.36 eV wider than parallel spins'. The list leaves out further states, from +2.7 up.", "Without a U, the gap in r²SCAN of a compound with moments on an open d shell can be several times too narrow."]}}